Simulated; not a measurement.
{"formula": "BaAuIn2Si", "space_group": "I4mm", "property": "plasma frequency and Fermi velocity", "method": {"name": "r²SCAN", "program": "The DFT code and BoltzTraP2 26.3.1", "known_error": "In our tests on 28 metals, its plasma frequencies missed the measured ones by 13% in the median and were mostly too high, most of all in the magnets Fe and FeSn, at 1.7 and 2.6 times the measured."}, "notes": ["BoltzTraP2 interpolated the bands from 387 irreducible k-points. The sums over the Fermi surface are at 300 K, without spin–orbit coupling. The plasma frequency is Drude's, unscreened. All electrons are taken to have one mean free path λ, which isn't calculated. Correlations that make electrons heavier are left out."], "values": {"plasma_frequency_eV": 4.24, "rms_fermi_velocity_1e5_m_per_s": 7.52, "resistivity_times_mean_free_path_1e-16_ohm_m2": 21.9, "lowest_plasma_frequency_eV": 2.79, "highest_plasma_frequency_eV": 4.8, "resistivity_times_mean_free_path_along_best_axis_1e-16_ohm_m2": 17.6, "resistivity_times_mean_free_path_along_worst_axis_1e-16_ohm_m2": 43.0}, "structure": {"cell": {"a": 4.675, "c": 11.548}, "sites": [["Ba", "2a", 0, 0, 0], ["Au", "2a", 0, 0, 0.3857], ["In", "4b", 0, 0.5, 0.2462], ["Si", "2a", 0, 0, 0.599]], "relaxed_in": "r²SCAN", "starting_structure": "a guess, made by putting other elements into another crystal's structure, and relaxing or resizing it with learned potentials"}, "ground_state": {"method": "r²SCAN", "program": "dft", "energy_above_hull_meV_per_atom": 20, "magnetic_order": "none"}, "notes_on_the_results": {"notes": ["The plasma frequency is 4.80 eV in the ab plane and 2.79 along c, with a root mean square of 4.24. On their own k-mesh, these sums have 0.31 states per eV and atom at the Fermi level.", "The resistivity times λ is 17.6 × 10⁻¹⁶ Ω m² in the ab plane and 43.0 along c, with a harmonic mean of 21.9."]}, "run_times": {"this_property": ["r²SCAN single point with band energies, 4 runs (5 atoms, 400 k-points): from 19 s (bands at 65 k-points) to 38 s (bands at 320 k-points) on 4 vCPUs (AMD EPYC), summing to 1.8 min.", "r²SCAN single point with band energies (5 atoms, 400 k-points, bands at 387 k-points): 10 s on 16 vCPUs (AMD EPYC).", "BoltzTraP2, band interpolation and Boltzmann transport, 3 runs (5 atoms, 4 bands): from 10 s (65 irreducible k-points) to 11 s (387 irreducible k-points) on 4 vCPUs (AMD EPYC), summing to 31 s.", "Together these used 12 vCPU-minutes."]}}